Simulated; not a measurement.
{"formula": "Ba2LaGaS5", "space_group": "Cmc2_1", "property": "band gap", "method": {"name": "HSE06, without phonons or spin–orbit coupling, but for the values that name the coupling", "program": "dft", "known_error": "In our tests on 150 semiconductors to which it gave 1 to 4 eV, HSE06 missed the measured gap by 0.3 eV on average, and was up to about 1 eV too narrow in ionic ones."}, "caution": "The crystal's structure or ground state is in some doubt; see the notes after the results.", "values": {"band_gap_eV": 2.44, "gap_type": "direct", "valence_top_at": "Γ", "conduction_bottom_at": "Γ", "least_direct_gap_eV": 2.44, "band_gap_with_spin_orbit_eV": 2.42}, "structure": {"cell": {"a": 4.136, "b": 18.152, "c": 13.063}, "sites": [["Ba", "4a", 0, 0.1162, 0], ["Ba", "4a", 0, 0.1275, 0.3474], ["La", "4a", 0, 0.1974, 0.6518], ["Ga", "4a", 0, 0.4483, 0.2679], ["S", "4a", 0, 0.0306, 0.6757], ["S", "4a", 0, 0.297, 0.0056], ["S", "4a", 0, 0.3243, 0.31], ["S", "4a", 0, 0.3486, 0.672], ["S", "4a", 0, 0.494, 0.9172]], "relaxed_in": "r²SCAN+rVV10", "starting_structure": "a guess, made by putting other elements into a known structure and scaling its cell"}, "ground_state": {"method": "r²SCAN+rVV10", "program": "dft", "energy_above_hull_meV_per_atom": 44, "band_gap_eV": 1.8, "magnetic_order": "none"}, "notes_on_the_results": {"notes": ["The gap with spin–orbit coupling is HSE06's, less the 0.02 eV that the coupling takes from the gap in r²SCAN on this structure.", "The remaining notes are on the crystal's structure and ground state.", "The crystal's relaxation moved far from the starting structure.", "The crystal lies 44 meV per atom above another structure of this formula, one from our own calculations in space group Ima2."]}, "run_times": {"this_property": ["HSE06 single point with band energies (18 atoms, 20 k-points, bands at 3 k-points): 28 s on 16 vCPUs (AMD EPYC).", "r²SCAN single point, 2 runs (18 atoms): 7 s (20 k-points) and 24 s (80 k-points) on 4 vCPUs (AMD EPYC).", "r²SCAN single point with band energies (18 atoms, 20 k-points, bands at 48 k-points): 22 s on 16 vCPUs (Intel Xeon).", "r²SCAN single point with band energies (18 atoms, 20 k-points, bands at 4 k-points): 12 s on 4 vCPUs (AMD EPYC).", "r²SCAN+SOC single point with band energies (18 atoms, 20 k-points, with a search for the band edges over many further k-points): 93 s on 16 vCPUs (AMD EPYC).", "Together these used 41 vCPU-minutes.", "Of these, the runs added for a study of the band edges with spin–orbit coupling (methods run: r²SCAN, r²SCAN+SOC) used 34 vCPU-minutes.", "A calculation may also rest on runs that weren't added for it."]}}